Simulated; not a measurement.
{"formula": "Ta3P6TeO24", "space_group": "R3", "property": "spontaneous polarisation and its reversal", "method": {"name": "r²SCAN, with a search for a non-polar structure from which the Berry phase could be followed, at 0 K", "program": "The DFT code, with our own scripts for that search", "known_error": "The error of these figures isn't known, since our tests against measurement counted no such run."}, "notes": ["References were sought only in the crystal's primitive cell. An antipolar order that needs a larger cell wasn't tried, and could lie far lower, even below the crystal.", "The search can miss a real ferroelectric, as in our tests it did NaNO₂, which reverses by turning its groups.", "The values leave out spin–orbit coupling.", "The remaining notes are on the crystal's structure and ground state.", "The magnetic orders were compared without spin–orbit coupling, which is strong on Ta, and can change which is lowest.", "r²SCAN can choose the wrong magnetic order, or give one to a crystal that really has none."], "caution": "Some of these results are doubtful; see the notes after them.", "values": {"spontaneous_polarisation_μC_per_cm2": null, "switching_barrier_upper_bound_meV_per_atom": null, "polar_well_depth_upper_bound_meV_per_atom": null, "ideal_switching_field_upper_bound_MV_per_cm": null}, "structure": {"cell": {"a": 8.737, "c": 22.33}, "sites": [["Ta", "3a", 0, 0, 0], ["Ta", "3a", 0, 0, 0.2149], ["Ta", "3a", 0, 0, 0.4973], ["P", "9b", -0.0028, 0.7161, 0.6065], ["P", "9b", 0.0158, 0.2831, 0.1053], ["Te", "3a", 0, 0, 0.7129], ["O", "9b", 0.0199, 0.1893, 0.163], ["O", "9b", 0.0134, 0.8234, 0.5499], ["O", "9b", 0.0723, 0.2157, 0.0514], ["O", "9b", 0.0759, 0.2419, 0.7649], ["O", "9b", 0.1459, 0.6701, 0.9298], ["O", "9b", 0.156, 0.4799, 0.114], ["O", "9b", 0.1863, 0.7382, 0.3249], ["O", "9b", 0.1747, 0.7301, 0.6192]], "relaxed_in": "r²SCAN", "starting_structure": "a guess, made by putting other elements into another crystal's structure, and relaxing or resizing it with learned potentials"}, "ground_state": {"method": "r²SCAN", "program": "dft", "energy_above_hull_meV_per_atom": 23, "magnetic_order": "ferromagnetic"}, "notes_on_the_results": {"notes": ["This run failed a check, so its figures are only in these notes, as calculated, and aren't given as values. The non-polar structure that was found is so distant that, without a firm path to it, it says little of the polar well.", "No polarisation or barrier is given. The reference is a non-polar structure halfway to the reversed crystal, but its moments aren't the crystal's. Each atom is taken straight to a nearby place of its kind in the reversed copy, so routes on which a group turns far, and most on which layers slide, aren't tried.", "Relaxed with its symmetry held, the reference has space group P-1, and came out 73.7 meV per atom above the crystal.", "With its own axes and origin, it has a = 7.527 Å, b = 8.573 Å, c = 9.019 Å, alpha = 97.37°, beta = 107.45° and gamma = 108.59°, with Ta at 1a (0, 0, 0), Ta at 2i (0.1796, 0.5226, 0.7927), P at 2i (0.0378, 0.7798, 0.553), P at 2i (0.2237, 0.7498, 0.1529), P at 2i (0.3211, 0.2774, 0.0529), Te at 1f (0.5, 0, 0.5), O at 2i (0.0351, 0.1043, 0.3725), O at 2i (0.0771, 0.5979, 0.1848), O at 2i (0.0803, 0.6506, 0.6588), O at 2i (0.1222, 0.345, 0.6125), O at 2i (0.1423, 0.895, 0.1509), O at 2i (0.1628, 0.2413, 0.1358), O at 2i (0.2335, 0.8506, 0.5201), O at 2i (0.2352, 0.6975, 0.9895), O at 2i (0.254, 0.0937, 0.9506), O at 2i (0.2975, 0.3972, 0.9456), O at 2i (0.4299, 0.8134, 0.2841) and O at 2i (0.4663, 0.6527, 0.8215).", "The search found only far references, which take a large shear, or a shift of over 1.2 Å for some atom or 0.56 Å as a root mean square. A real crystal may well not switch by so long a route.", "The remaining notes are on the crystal's structure and ground state.", "Without a U, the gap in r²SCAN of a compound with moments on an open d shell can be several times too narrow."]}, "run_times": {"this_property": ["The learned potential PET-OMat, screening of polarisation-switching paths (34 atoms, 2 paths): 36 s on 4 vCPUs (AMD EPYC).", "r²SCAN relaxation, 6 runs (34 atoms, spin-polarised): from 19 s (36 k-points, 2 steps) to 2.6 min (48 k-points, 17 steps) on 16 vCPUs (AMD EPYC), summing to 9.5 min.", "r²SCAN single point, 2 runs (34 atoms, 80 k-points, spin-polarised): 30 to 39 s each on 16 vCPUs (AMD EPYC).", "r²SCAN single point with band energies, 2 runs (34 atoms, 80 k-points, spin-polarised): 47 s (bands at 39 k-points) and 76 s (bands at 109 k-points) on 16 vCPUs (AMD EPYC).", "Together these used 3.4 vCPU-hours."]}}